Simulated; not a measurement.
{"series": "added F (1 for each (1×1) cell), on bare (10-10) faces of the class: nitride", "what_changes": "the material, and with it the slab's cell and thickness", "about": "These values are gathered from the members' own records, and the series may have further members that aren't given here. A pair of members is compared in the methods that have both. The methods disagree on it if two put it in opposite orders, each by more than any stated margin, and it's otherwise too close to tell if one is within that margin. Signs are counted likewise. A percentage is null where the mean size is within the margin. Agreement between methods doesn't show that they're right.", "quantities": [{"quantity": "the mean energy of 1/2 F₂(g) → F(surface), in eV", "methods_and_checks": ["r²SCAN+rVV10, on the lowest structures that a search on learned potentials and DFT's relaxations found. A mean or a change counts from the starting surface. RPBE, rev-vdW-DF2 and HSE06 are single points on the r²SCAN+rVV10 structures and lattice, and of those only rev-vdW-DF2 has dispersion. The cell keeps the untreated lattice, so a modified layer can be strained. Energies have no zero-point, thermal or spin–orbit terms, and none is a barrier. These values haven't been checked against measurements."], "members": [{"member": "bare AlN(10-10), at 6.5 per nm²", "note": "Back bonds broken in the cell: 6. Added atoms that lie beneath a neighbour: 0. New bonds among the surface's own atoms: 2 Al–N and 1 N–N. Formed, and still on the surface: 1 N₂.", "r²SCAN+rVV10": -4.72, "RPBE": -4.32, "rev-vdW-DF2": -4.49, "HSE06": -4.59}, {"member": "bare GaN(10-10), at 6.1 per nm²", "note": "Back bonds broken in the cell: 11. Added atoms that lie beneath a neighbour: 1. Atoms other than H, N, O, S and halogens that lie over 1.2 Å from the starting places that they best match: 1 Ga (up to 4.1 Å; 1 lifted by over 1.5 Å, and at most 2.5). New bonds among the surface's own atoms: 2 N–N and 1 Ga–N. Formed, and still on the surface: 1 N₃.", "r²SCAN+rVV10": -3.41, "RPBE": -3.15, "rev-vdW-DF2": -3.28, "HSE06": -3.3}], "agreement": {"margin": 0.03, "all methods": {"on_each_member's_sign": {"agree": 2, "disagree": 0}, "on_each_pair's_order": {"agree": 1, "disagree": 0}}, "RPBE against r²SCAN+rVV10": {"on_each_member's_sign": {"agree": 2, "disagree": 0}, "on_each_pair's_order": {"agree": 1, "disagree": 0}, "mean_difference": 0.33, "mean_absolute_difference_as_percent_of_the_mean_size": 8.1, "mean_absolute_difference_in_changes_between_members_as_percent_of_their_mean_size": 10.7}, "rev-vdW-DF2 against r²SCAN+rVV10": {"on_each_member's_sign": {"agree": 2, "disagree": 0}, "on_each_pair's_order": {"agree": 1, "disagree": 0}, "mean_difference": 0.18, "mean_absolute_difference_as_percent_of_the_mean_size": 4.4, "mean_absolute_difference_in_changes_between_members_as_percent_of_their_mean_size": 7.6}, "HSE06 against r²SCAN+rVV10": {"on_each_member's_sign": {"agree": 2, "disagree": 0}, "on_each_pair's_order": {"agree": 1, "disagree": 0}, "mean_difference": 0.12, "mean_absolute_difference_as_percent_of_the_mean_size": 3.0, "mean_absolute_difference_in_changes_between_members_as_percent_of_their_mean_size": 1.5}}}, {"quantity": "the rise of the vacuum level over the slab's inside, in eV", "methods_and_checks": ["r²SCAN+rVV10, on the lowest structures that a search on learned potentials and DFT's relaxations found. A mean or a change counts from the starting surface. RPBE, rev-vdW-DF2 and HSE06 are single points on the r²SCAN+rVV10 structures and lattice, and of those only rev-vdW-DF2 has dispersion. The cell keeps the untreated lattice, so a modified layer can be strained. Energies have no zero-point, thermal or spin–orbit terms, and none is a barrier. These values haven't been checked against measurements. A rebuilt layer's shift of levels depends on the structure that its search ended in, which all the methods share. In 76 such layers a second search moved it by a mean 22% (0.24 eV) in r²SCAN+rVV10, and by up to 2 eV, with a change of sign. It moved 78 plain overlayers' shifts by a mean 4%, and seven of those by 0.05 to 0.5 eV."], "members": [{"member": "bare AlN(10-10), at 6.5 per nm²", "r²SCAN+rVV10": 1.68, "RPBE": 1.66, "rev-vdW-DF2": 1.6, "HSE06": 1.81}, {"member": "bare GaN(10-10), at 6.1 per nm²", "r²SCAN+rVV10": 1.42, "RPBE": 1.37, "rev-vdW-DF2": 1.26, "HSE06": 1.58}], "agreement": {"margin": 0.03, "all methods": {"on_each_member's_sign": {"agree": 2, "disagree": 0}, "on_each_pair's_order": {"agree": 1, "disagree": 0}}, "RPBE against r²SCAN+rVV10": {"on_each_member's_sign": {"agree": 2, "disagree": 0}, "on_each_pair's_order": {"agree": 1, "disagree": 0}, "mean_difference": -0.035, "mean_absolute_difference_as_percent_of_the_mean_size": 2.3, "mean_absolute_difference_in_changes_between_members_as_percent_of_their_mean_size": 11.5}, "rev-vdW-DF2 against r²SCAN+rVV10": {"on_each_member's_sign": {"agree": 2, "disagree": 0}, "on_each_pair's_order": {"agree": 1, "disagree": 0}, "mean_difference": -0.12, "mean_absolute_difference_as_percent_of_the_mean_size": 7.7, "mean_absolute_difference_in_changes_between_members_as_percent_of_their_mean_size": 30.8}, "HSE06 against r²SCAN+rVV10": {"on_each_member's_sign": {"agree": 2, "disagree": 0}, "on_each_pair's_order": {"agree": 1, "disagree": 0}, "mean_difference": 0.145, "mean_absolute_difference_as_percent_of_the_mean_size": 9.4, "mean_absolute_difference_in_changes_between_members_as_percent_of_their_mean_size": 11.5}}}]}